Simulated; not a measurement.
{"formula": "Ra2Mg3H10", "space_group": "C2/m", "property": "Bader charges", "method": {"name": "r²SCAN, with Bader's analysis of the density", "program": "our DFT code", "known_error": "In our tests on over 100 crystals, our DFT code's and VASP's mean charges of an element differed by 0.01 e in the median, and by about 0.3 e at most, in perchlorates, where our DFT code's match a calculation with all the electrons."}, "notes": ["Sites are numbered by element in the order of the structure's list, and are given only where an element's atoms differ by 0.05 e or more.", "A Bader charge is not an oxidation state: in a salt it's usually smaller, and in an alloy it also counts how the atoms share the space.", "Our own script averages the atoms' charges, and gives any maximum of the density on a bond between two like atoms of a non-metal or metalloid to those atoms.", "The values leave out spin–orbit coupling.", "The remaining notes are on the crystal's structure and ground state.", "Nearly all the compounds of Ra from which the hull is built are copies of like elements' compounds, so a missing competing phase is likelier than usual.", "The gap in r²SCAN is typically 20 to 30% too narrow, by our tests."], "structure": {"cell": {"a": 18.17, "b": 5.933, "c": 8.066, "beta": 111.96}, "sites": [["Ra", "4i", 0.114, 0, 0.7249], ["Ra", "4i", 0.2128, 0, 0.303], ["Mg", "4g", 0, 0.2475, 0], ["Mg", "4i", 0.3272, 0, 0.9908], ["Mg", "4i", 0.4281, 0, 0.5573], ["H", "4e", 0.25, 0.25, 0], ["H", "4h", 0, 0.2876, 0.5], ["H", "4i", 0.0244, 0, 0.1743], ["H", "4i", 0.2694, 0, 0.7349], ["H", "4i", 0.3649, 0, 0.2514], ["H", "4i", 0.4766, 0, 0.8235], ["H", "8j", 0.108, 0.2471, 0.0149], ["H", "8j", 0.1479, 0.2678, 0.4836]], "relaxed_in": "r²SCAN", "starting_structure": "a guess, made by putting other elements into another crystal's structure, with its cell estimated from like compounds, by learned potentials and a fit to DFT's volumes"}, "values": {"mean_charges_e": {"Ra": 1.49, "Mg": 1.66, "H": -0.8}, "charges_of_unlike_sites_e": {"H1": -0.79, "H2": -0.81, "H3": -0.81, "H4": -0.76, "H5": -0.78, "H6": -0.85, "H7": -0.81, "H8": -0.77}, "mean_basin_volumes_Å3": {"Ra": 29.4, "Mg": 5.9, "H": 12.5}}, "ground_state": {"method": "r²SCAN", "program": "our DFT code", "energy_above_hull_meV_per_atom": 0, "magnetic_order": "none"}, "run_times": {"this_property": ["Our DFT code, r²SCAN single point with Bader charges (30 atoms, 120 k-points): 25 s on 16 vCPUs (Intel Xeon)."]}}